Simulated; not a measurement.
{"formula": "Ba4YPd3O12", "space_group": "R-3m", "property": "band gap", "method": {"name": "HSE06, without phonons or spin–orbit coupling", "program": "dft", "known_error": "In our tests HSE06 and r²SCAN disagreed on which magnets are half-metals, as on Co₂MnSi and Co₂FeSi, and we have no test of one spin's gap against measurement."}, "notes": ["HSE06 exaggerates a metal's splitting of the spins, and can make a half-metal of one that really has no such gap, or no moments.", "The calculation keeps the crystal's symmetry, so it could miss a gap that needs orbitals or charges to order, or atoms to pair.", "Spin–orbit coupling, which is left out, can open a gap in a partly filled 4d or 5d shell.", "The remaining notes are on the crystal's structure and ground state.", "Without a U, r²SCAN can turn an insulating oxide or halide with moments into a metal.", "r²SCAN can give a metal moments that are too large, or that the real one lacks, and can choose the wrong order."], "caution": "The crystal's structure or ground state is in some doubt; see the notes after the results.", "values": {"band_gap_eV": 0.0, "gap_of_one_spin_eV": 3.67, "sizes_of_the_largest_moments_within_atomic_spheres_μB": {"Pd": 0.12}}, "structure": {"cell": {"a": 5.845, "c": 29.934}, "sites": [["Ba", "6c", 0, 0, 0.1258], ["Ba", "6c", 0, 0, 0.2873], ["Y", "3a", 0, 0, 0], ["Pd", "3b", 0, 0, 0.5], ["Pd", "6c", 0, 0, 0.412], ["O", "18h", 0.1516, 0.8484, 0.4568], ["O", "18h", 0.1592, 0.8408, 0.624]], "relaxed_in": "r²SCAN", "starting_structure": "a guess, made by putting other elements into another crystal's structure, and relaxing or resizing it with learned potentials"}, "ground_state": {"method": "r²SCAN", "program": "dft", "energy_above_hull_meV_per_atom": 6, "band_gap_eV": 0.0, "magnetic_order": "ferromagnetic"}, "notes_on_the_results": {"notes": ["It is a half-metal in HSE06: the majority spin has a gap of 3.67 eV, with the Fermi level about 0.4 eV above the gap's lower edge.", "In r²SCAN it is a half-metal too.", "The remaining notes are on the crystal's structure and ground state.", "The ground state's Fermi level lies about 0.1 eV below a gap of about 2.0 eV, with 1 hole between them for every 20 atoms. A functional without exact exchange, or a high symmetry, can spread out a carrier that the real crystal traps."]}, "run_times": {"this_property": ["HSE06 single point with band energies (20 atoms, 50 k-points, bands at 9 k-points, spin-polarised): 2.0 min on 16 vCPUs (Intel Xeon).", "PBEsol+U single point (20 atoms, 16 k-points, spin-polarised): 19 s on 4 vCPUs (Intel Xeon).", "HSE06 single point (20 atoms, 50 k-points, spin-polarised): 48 s on 16 vCPUs (Intel Xeon).", "Together these used 46 vCPU-minutes."]}}